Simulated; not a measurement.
{"material": "P6₃/mmc Co(0001) on P4₂/nmc HfO₂(101)", "family": "metals on semiconductors and insulators", "design": {"substrate": "HfO2 P4_2/nmc", "film": "Co", "fit": 1}, "method": "One abrupt interface between two stoichiometric slabs in vacuum, at 0 K, with the film strained to the substrate. Indices are on the axes of each space group's standard setting. Each crystal was relaxed beforehand in r²SCAN+rVV10 in VASP. The learned potential PET-MAD ranked its faces and endings, and with D3 chose the arrangement, and but for magnetic metals and some other magnets set the film's thinning and inner displacements and each slab's far face, which DFT holds as they are. r²SCAN+rVV10 in our DFT code (PAW, 480 eV, dipole correction) relaxed up to 6 Å on each side of the interface, and the same atoms of each slab alone, for up to three pairs of endings. The values are those of the pair with the highest work of separation less the cost of its two cuts, which is the potential's less what the bare slabs gain in DFT. Band edges are those of the unstrained bulk crystals in HSE06, plus any spin–orbit shift from r²SCAN in VASP, lined up by the atoms' potentials in each slab's middle, and followed to the interface along any field there.", "check_against_measurements": {"summary": "The barriers were compared with published measurements on 249 pairs, whatever face was measured and with a pair's two barriers related by its measured gap, and were 0.45 eV off for electrons and 0.53 for holes (root mean square), with the largest misses on wide gaps. Their differences between two substrates under one metal beat predicting none, though for electrons only narrowly without the gaps of over 5 eV, but those between two metals on one substrate didn't: they were 0.44 eV off against 0.38, though 70% of those measured at 0.2 eV or more had the right sign. The works were compared with those of 62 pairs, mostly from liquid drops on ceramics or glass and then raised by 28% (the median by which the solid metals' calculated surface energies exceed their liquids' measured surface tensions), and were 0.76 J/m² too high on average, most of all on nitrides, SiC and diamond, and their differences were worse than predicting none (1.04 against 0.54 J/m²). The dipole is unchecked. Where two metals' barriers were calculated to differ by 0.65 eV or more, the measured difference was typically a third of that, so a ranking of metals is the calculation's, and may not hold in real contacts. The 25 electron barriers that were calculated at 0.6 eV or less, with 1.5 eV or more for holes, were 0.5 eV too low on average. About a fifth of the library was added after this comparison: most of its magnets, ordered alloys and semimetals, every crystal of over 24 atoms, and those with Pr, Nd or a noble gas. Eleven electron barriers with those metals, seven of them Cr's, were then 0.77 eV off, or 0.43 without Cr on BN, which was 2.2 eV too low. Three more were stopped unfinished.", "properties": {"electron barrier": {"bar": "missed, with an error in a change of substrate of 0.63 eV, against a bar of 0.40 and 1.31 for predicting no change", "least_change_taken_as_resolved": "0.65 eV"}, "hole barrier": {"bar": "missed, with an error in a change of substrate of 0.80 eV, against a bar of 0.40 and 1.71 for predicting no change", "least_change_taken_as_resolved": "0.8 eV"}}, "failed": {"a barrier's change between two metals on one substrate": "an error of 0.44 eV, against a bar of 0.40 and 0.38 for predicting no change", "work of separation": "an error in a change of 1.04 J/m², against a bar of 0.45 and 0.54 for predicting no change"}}, "known_limit": "Against measurements of liquid metals on crystals with a gap, this method's works of separation did worse than predicting no change. They are those of ideal, clean faces, and can be many times the measured ones, above all on diamond, SiC and nitrides.", "warnings": ["Nothing tests how far the two crystals would react in time, or whether this interface could be grown. Other faces, endings or oxygen contents can give very different values."], "substrate": {"formula": "HfO2", "space_group": "P4_2/nmc", "lattice_lengths_A": [3.564, 3.564, 5.152], "face": "(101)", "cells_in_the_ending": 1, "outer_planes_before_relaxing": "O₂, Hf₂ at 0.9 Å, O₂ at 1.6 Å, O₂ at 3.1 Å", "on_the_relaxed_bare_face": "each element's outermost atom lies at a depth of 0.0 Å for O and 0.8 Å for Hf", "hse06_gap_eV": 6.3, "r2scan_rvv10_gap_without_spin_orbit_coupling_eV": 5.16, "spin_orbit_coupling_included": true, "bare_ionisation_energy_eV": 8.32, "bare_electron_affinity_eV": 2.02}, "film": {"formula": "Co", "space_group": "P6_3/mmc", "lattice_lengths_A": [2.466, 2.466, 4.003], "face": "(0001)", "cells_in_the_ending": 1, "outer_planes_before_relaxing": "Co, Co at 2.0 Å", "note": "The lattice lengths are the unstrained crystal's, and the bare levels the strained film's.", "bare_work_function_eV": 5.22}, "fit": "9 cells of Co(0001) on 2 of HfO₂(101), with [2-1-10] along [010], in 44.7 Å² and 138 atoms; the film is strained by −2.2% and −3.6% in the plane and +3.2% along its normal", "values": {"electron_barrier_eV": 2.63, "hole_barrier_eV": 3.68, "work_of_separation_J_per_m2": 1.35, "shortest_distance_across_A": 2.02, "interface_dipole_eV": 0.57}, "standard_errors": {}, "definitions": {"electron_barrier_eV": "The substrate's conduction edge less the Fermi level.", "hole_barrier_eV": "The Fermi level less the substrate's valence edge.", "work_of_separation_J_per_m2": "The energy to part the interface into two relaxed slabs, with the film still strained.", "shortest_distance_across_A": "The shortest distance between an atom of the substrate and one of the film.", "interface_dipole_eV": "How far joining raises the film's levels against the substrate's, from where a common vacuum level puts them."}, "search": ["the learned potential PET-MAD, with D3's dispersion, relaxed 32 placings, and has a work of separation of 1.64 J/m² for this one", "HfO₂ ends, before relaxing and in one cell of its face, in O₂, Hf₂ at 0.9 Å, O₂ at 1.6 Å, O₂ at 3.1 Å", "Co ends, before relaxing and in one cell of its face, in Co, Co at 2.0 Å", "the potential has no spin, and was given Ni in place of Co", "in the search, ferromagnetic Co kept its bulk's structure throughout"], "other_endings": [], "bonding": "shortest distance across 2.02 Å (Co–O, the film's atom first); contacts within 1.17 times their covalent radii and 0.7 Å of both atoms' shortest: Co–O 11.2 per nm² at 2.02–2.19 Å, Co–Hf 4.5 per nm² at 2.62–3.11 Å", "structure": {"cell_A": [[-7.128, 0.0, 0.0], [-3.564, -6.265, 0.0], [0.0, 0.0, 44.8]], "symbols": "O O Hf Hf O O O O Hf Hf O O O O Hf Hf O O O O Hf Hf O O O O Hf Hf O O O O Hf Hf O O O O Hf Hf O O O O Hf Hf O O O O Hf Hf O O O O Hf Hf O O O O Hf Hf O O O O Hf Hf O O O O Hf Hf O O O O Hf Hf O O Co Co Co Co Co Co Co Co Co Co Co Co Co Co Co Co Co Co Co Co Co Co Co Co Co Co Co Co Co Co Co Co Co Co Co Co Co Co Co Co Co Co Co Co Co Co Co Co Co Co Co Co Co Co", "substrate_atoms": 84, "positions_from_the_learned_potential_A": [[-5.36, -0.58, 6.7], [-7.13, -4.03, 6.91], [-7.12, -1.74, 7.63], [-5.35, -4.96, 7.54], [-5.34, -2.62, 8.22], [-7.13, -6.15, 8.46], [-5.35, -4.76, 9.6], [-7.13, -2.0, 9.87], [-7.13, -5.99, 10.51], [-5.35, -2.88, 10.46], [-5.35, -0.59, 11.09], [-7.13, -4.12, 11.36], [-5.35, -2.7, 12.55], [-7.13, -6.24, 12.83], [-7.13, -3.96, 13.42], [-5.35, -0.83, 13.42], [-5.35, -4.82, 14.01], [-7.13, -2.1, 14.3], [-5.35, -0.67, 15.48], [-7.13, -4.22, 15.76], [-7.13, -1.94, 16.35], [-5.35, -5.07, 16.35], [-5.35, -2.79, 16.94], [-7.13, -0.07, 17.23], [-5.35, -4.91, 18.41], [-7.13, -2.19, 18.69], [-7.13, -6.17, 19.28], [-5.35, -3.04, 19.28], [-5.35, -0.76, 19.88], [-7.13, -4.31, 20.16], [-5.31, -2.89, 21.36], [-7.12, -0.11, 21.67], [-7.13, -4.16, 22.19], [-5.35, -1.02, 22.2], [-5.38, -4.99, 22.85], [-7.15, -2.29, 23.05], [-5.46, -0.86, 24.27], [-7.12, -4.3, 24.61], [-7.13, -2.1, 25.09], [-5.4, -5.22, 25.2], [-5.29, -2.97, 25.8], [-7.01, -0.29, 26.25], [-1.8, -0.58, 6.7], [-3.56, -4.03, 6.91], [-3.55, -1.74, 7.63], [-8.92, -4.96, 7.54], [-1.78, -2.62, 8.22], [-3.57, -6.15, 8.46], [-8.91, -4.76, 9.6], [-3.56, -2.0, 9.87], [-3.56, -5.99, 10.51], [-1.78, -2.88, 10.46], [-1.78, -0.59, 11.09], [-3.56, -4.12, 11.36], [-1.78, -2.7, 12.55], [-3.56, -6.24, 12.83], [-3.56, -3.96, 13.42], [-1.78, -0.83, 13.42], [-8.91, -4.82, 14.01], [-3.56, -2.1, 14.3], [-1.78, -0.67, 15.48], [-3.56, -4.22, 15.76], [-3.56, -1.94, 16.35], [-8.91, -5.07, 16.35], [-1.78, -2.79, 16.94], [-3.56, -0.07, 17.23], [-8.91, -4.91, 18.41], [-3.56, -2.19, 18.69], [-3.56, -6.17, 19.28], [-1.78, -3.04, 19.28], [-1.78, -0.76, 19.88], [-3.56, -4.31, 20.16], [-1.81, -2.88, 21.35], [-3.57, -0.15, 21.65], [-3.57, -4.16, 22.21], [-1.77, -1.01, 22.22], [-8.89, -4.97, 22.9], [-3.54, -2.26, 23.12], [-1.64, -0.84, 24.32], [-3.59, -4.46, 24.58], [-3.56, -2.13, 25.13], [-8.9, -5.23, 25.16], [-1.83, -3.0, 25.77], [-3.59, -0.24, 25.9], [-9.4, -5.68, 38.1], [-8.21, -4.98, 36.03], [-9.4, -5.68, 33.97], [-8.21, -4.98, 31.9], [-9.4, -5.68, 29.83], [-8.21, -4.98, 27.77], [-4.65, -5.68, 38.1], [-3.46, -4.98, 36.03], [-4.65, -5.68, 33.97], [-3.46, -4.98, 31.9], [-4.65, -5.68, 29.83], [-3.46, -4.98, 27.77], [-7.02, -5.68, 38.1], [-5.84, -4.98, 36.03], [-7.02, -5.68, 33.97], [-5.84, -4.98, 31.9], [-7.02, -5.68, 29.83], [-5.84, -4.98, 27.77], [-8.21, -3.59, 38.1], [-7.02, -2.89, 36.03], [-8.21, -3.59, 33.97], [-7.02, -2.89, 31.9], [-8.21, -3.59, 29.83], [-7.02, -2.89, 27.77], [-3.46, -3.59, 38.1], [-2.27, -2.89, 36.03], [-3.46, -3.59, 33.97], [-2.27, -2.89, 31.9], [-3.46, -3.59, 29.83], [-2.27, -2.89, 27.77], [-5.84, -3.59, 38.1], [-4.65, -2.89, 36.03], [-5.84, -3.59, 33.97], [-4.65, -2.89, 31.9], [-5.84, -3.59, 29.83], [-4.65, -2.89, 27.77], [-7.02, -1.5, 38.1], [-5.84, -0.8, 36.03], [-7.02, -1.5, 33.97], [-5.84, -0.8, 31.9], [-7.02, -1.5, 29.83], [-5.84, -0.8, 27.77], [-2.27, -1.5, 38.1], [-1.08, -0.8, 36.03], [-2.27, -1.5, 33.97], [-1.08, -0.8, 31.9], [-2.27, -1.5, 29.83], [-1.08, -0.8, 27.77], [-4.65, -1.5, 38.1], [-3.46, -0.8, 36.03], [-4.65, -1.5, 33.97], [-3.46, -0.8, 31.9], [-4.65, -1.5, 29.83], [-3.46, -0.8, 27.77]], "relaxed_positions_A": [[-5.36, -0.58, 6.7], [-7.13, -4.03, 6.91], [-7.12, -1.74, 7.63], [-5.35, -4.96, 7.54], [-5.34, -2.62, 8.22], [-7.13, -6.15, 8.46], [-5.35, -4.76, 9.6], [-7.13, -2.0, 9.87], [-7.13, -5.99, 10.51], [-5.35, -2.88, 10.46], [-5.35, -0.59, 11.09], [-7.13, -4.12, 11.36], [-5.35, -2.7, 12.55], [-7.13, -6.24, 12.83], [-7.13, -3.96, 13.42], [-5.35, -0.83, 13.42], [-5.35, -4.82, 14.01], [-7.13, -2.1, 14.3], [-5.35, -0.67, 15.48], [-7.13, -4.22, 15.76], [-7.13, -1.94, 16.35], [-5.35, -5.07, 16.35], [-5.35, -2.79, 16.94], [-7.13, -0.07, 17.23], [-5.35, -4.91, 18.41], [-7.13, -2.19, 18.69], [-7.13, -6.17, 19.28], [-5.35, -3.04, 19.28], [-5.35, -0.76, 19.88], [-7.13, -4.31, 20.16], [-5.34, -2.87, 21.37], [-7.09, -0.16, 21.63], [-7.12, -4.15, 22.21], [-5.35, -1.02, 22.18], [-5.36, -5.07, 22.58], [-7.21, -2.27, 23.09], [-5.36, -0.91, 24.23], [-7.02, -4.39, 24.55], [-7.12, -2.11, 25.11], [-5.41, -5.2, 25.46], [-5.31, -2.97, 25.82], [-6.76, -0.34, 26.24], [-1.8, -0.58, 6.7], [-3.56, -4.03, 6.91], [-3.55, -1.74, 7.63], [-8.92, -4.96, 7.54], [-1.78, -2.62, 8.22], [-3.57, -6.15, 8.46], [-8.91, -4.76, 9.6], [-3.56, -2.0, 9.87], [-3.56, -5.99, 10.51], [-1.78, -2.88, 10.46], [-1.78, -0.59, 11.09], [-3.56, -4.12, 11.36], [-1.78, -2.7, 12.55], [-3.56, -6.24, 12.83], [-3.56, -3.96, 13.42], [-1.78, -0.83, 13.42], [-8.91, -4.82, 14.01], [-3.56, -2.1, 14.3], [-1.78, -0.67, 15.48], [-3.56, -4.22, 15.76], [-3.56, -1.94, 16.35], [-8.91, -5.07, 16.35], [-1.78, -2.79, 16.94], [-3.56, -0.07, 17.23], [-8.91, -4.91, 18.41], [-3.56, -2.19, 18.69], [-3.56, -6.17, 19.28], [-1.78, -3.04, 19.28], [-1.78, -0.76, 19.88], [-3.56, -4.31, 20.16], [-1.79, -2.87, 21.33], [-3.6, -0.19, 21.62], [-3.58, -4.17, 22.23], [-1.78, -0.98, 22.27], [-8.9, -4.96, 22.9], [-3.47, -2.29, 23.14], [-1.72, -0.75, 24.42], [-3.7, -4.57, 24.53], [-3.59, -2.04, 25.15], [-8.94, -5.23, 25.07], [-1.83, -3.08, 25.46], [-3.73, -0.17, 26.07], [-9.02, -5.95, 38.1], [-7.84, -5.26, 36.04], [-9.02, -5.95, 33.97], [-7.84, -5.24, 31.97], [-9.02, -5.95, 29.87], [-7.79, -5.28, 27.87], [-4.27, -5.95, 38.1], [-3.08, -5.26, 36.04], [-4.27, -5.95, 33.97], [-3.08, -5.24, 31.95], [-4.26, -5.97, 29.93], [-3.1, -5.25, 27.87], [-6.65, -5.95, 38.1], [-5.46, -5.26, 36.04], [-6.65, -5.95, 33.97], [-5.46, -5.25, 31.99], [-6.65, -5.97, 29.93], [-5.44, -5.23, 28.09], [-7.84, -3.86, 38.1], [-6.65, -3.17, 36.04], [-7.84, -3.86, 33.97], [-6.65, -3.16, 31.97], [-7.86, -3.87, 29.84], [-6.65, -3.19, 27.99], [-3.08, -3.86, 38.1], [-1.89, -3.17, 36.04], [-3.08, -3.86, 33.97], [-1.9, -3.16, 31.97], [-3.07, -3.86, 29.81], [-1.87, -3.17, 27.48], [-5.46, -3.86, 38.1], [-4.27, -3.17, 36.04], [-5.46, -3.86, 33.97], [-4.26, -3.16, 31.97], [-5.45, -3.86, 29.96], [-4.31, -3.16, 27.89], [-6.65, -1.78, 38.1], [-5.46, -1.08, 36.04], [-6.65, -1.78, 33.97], [-5.46, -1.07, 31.97], [-6.65, -1.78, 29.9], [-5.5, -1.07, 27.97], [-1.89, -1.78, 38.1], [-0.71, -1.08, 36.04], [-1.89, -1.78, 33.97], [-0.71, -1.07, 31.97], [-1.9, -1.81, 29.82], [-0.71, -1.04, 27.89], [-4.27, -1.78, 38.1], [-3.08, -1.08, 36.04], [-4.27, -1.78, 33.97], [-3.08, -1.08, 31.97], [-4.27, -1.78, 29.89], [-3.09, -1.05, 27.9]], "largest_force_eV_per_A": 0.046}, "run_times": ["structure search with the learned potential PET-MAD and D3 (138 atoms): 439 s on 16 vCPUs (AMD EPYC).", "r²SCAN+rVV10 potentials and edges of a bulk crystal in our DFT code (6 atoms): 4 s on 16 vCPUs (AMD EPYC).", "HSE06 band edges of a bulk crystal in our DFT code (6 atoms): 7 s on 16 vCPUs (AMD EPYC).", "r²SCAN+rVV10 relaxation of a slab in our DFT code (138 atoms): 3,133 s on 60 vCPUs (AMD EPYC).", "r²SCAN+rVV10 relaxation of a slab in our DFT code, 3 runs (54 to 138 atoms): 87 to 3,454 s each on 16 vCPUs (AMD EPYC, Intel Xeon).", "r²SCAN+rVV10 single point of a slab in our DFT code (138 atoms): 1,282 s on 60 vCPUs (Intel Xeon).", "r²SCAN+rVV10 single point of a slab in our DFT code, 2 runs (54 to 84 atoms): 103 to 145 s each on 16 vCPUs (AMD EPYC, Intel Xeon).", "r²SCAN+rVV10 relaxation of a slab in our DFT code, with no result as it stopped with an error, 2 runs: 721 to 966 s each on 16 vCPUs (Intel Xeon)."]}